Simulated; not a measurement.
{"material": "amorphous Si₆₂Ta₂₀Mg₁₈ oxynitride with 36% N", "family": "silicate, aluminate and oxynitride glasses", "design": {"Al": 0, "Mg": 18, "Sr": 0, "La": 0, "Y": 0, "Sc": 0, "Ta": 20, "Ti": 0, "nitrogen": 36}, "nominal_atomic_percent": {"Si": 23.6, "Ta": 7.61, "Mg": 6.85, "O": 39.64, "N": 22.3}, "method": "One small cell of this glass, which a learned potential quenched from the melt. r²SCAN in the DFT code relaxed the atoms without spin, in a cell whose volume the potential had set, and HSE06 was run on the result. A gap lies between a cell's highest filled and lowest empty levels at Γ, so tail and defect states count. The formation energy is from the elements' crystals and O₂ and N₂ molecules, with no correction. The quench is many orders of magnitude faster than any real melt's, and the glass has no hydrogen or pores, so a deposited film may be denser or lighter. This composition may crystallise, unmix or lose nitrogen when it is really melted.", "check_against_measurements": "None of these values has been checked against measurements.", "atoms_in_the_cell": {"Mg": 6, "N": 18, "O": 32, "Si": 19, "Ta": 6}, "shows_crystalline_order": false, "formation_energy_ev_per_atom": -2.177, "r2scan_gap_ev": 2.733, "hse06_gap_ev": 3.616, "relaxation": {"converged": true, "steps": 9, "energy_change_ev": -0.311, "largest_force_left_ev_per_angstrom": 0.029}, "structure_from_the_learned_potential": {"cubic_cell_side_angstrom": 10.211, "positions_angstrom": {"Mg": [[9.405, 7.923, 0.949], [0.159, 5.826, 8.499], [2.001, 9.376, 1.908], [5.344, 3.859, 5.206], [4.664, 1.101, 3.194], [6.935, 9.808, 6.713]], "N": [[0.621, 3.733, 1.608], [3.157, 7.953, 5.185], [2.102, 7.38, 2.647], [0.796, 9.176, 0.21], [10.072, 6.932, 5.092], [1.003, 4.606, 4.059], [3.138, 5.034, 1.205], [7.342, 3.575, 4.774], [2.73, 0.912, 6.897], [3.898, 5.337, 8.499], [6.422, 6.73, 8.863], [1.608, 5.843, 6.665], [1.786, 1.903, 4.875], [8.814, 8.601, 2.909], [8.646, 0.164, 0.947], [9.434, 4.571, 6.607], [6.73, 1.596, 2.856], [5.526, 4.39, 2.943]], "O": [[6.357, 4.765, 6.864], [9.899, 6.015, 1.455], [9.312, 4.316, 9.644], [7.181, 6.465, 3.991], [0.697, 9.592, 5.445], [4.266, 1.743, 8.822], [4.608, 2.005, 4.979], [6.001, 3.87, 9.257], [6.631, 1.306, 9.794], [3.156, 9.462, 9.092], [1.216, 8.421, 7.744], [5.2, 9.964, 7.385], [7.995, 2.75, 7.503], [3.693, 9.546, 2.945], [8.087, 3.939, 1.96], [1.417, 3.872, 8.242], [6.593, 6.457, 1.395], [7.671, 9.756, 4.863], [1.941, 6.872, 9.627], [7.71, 9.351, 8.645], [10.188, 1.657, 9.559], [4.804, 2.687, 0.964], [3.446, 3.705, 6.38], [6.371, 8.919, 0.486], [1.115, 0.98, 1.738], [9.1, 7.199, 9.082], [4.34, 7.243, 0.255], [4.789, 7.055, 3.222], [9.606, 1.591, 3.491], [3.118, 2.826, 2.777], [7.747, 7.868, 6.65], [0.057, 1.499, 6.928]], "Si": [[9.392, 4.428, 1.082], [3.222, 2.135, 5.774], [5.443, 2.402, 9.71], [5.686, 5.191, 8.345], [1.217, 0.789, 6.05], [7.793, 7.669, 8.27], [0.364, 5.311, 5.519], [5.938, 7.367, 0.202], [3.34, 6.039, 10.024], [3.878, 0.325, 8.037], [4.131, 3.819, 1.934], [1.799, 8.544, 9.236], [0.073, 0.5, 0.498], [3.489, 7.991, 3.544], [7.839, 3.916, 6.315], [7.342, 10.108, 10.096], [2.633, 4.7, 7.45], [7.072, 3.283, 3.14], [6.021, 6.089, 2.892]], "Ta": [[8.381, 7.828, 4.588], [1.489, 7.835, 5.948], [1.445, 5.575, 2.382], [1.078, 2.552, 3.089], [9.832, 2.896, 8.15], [8.239, 0.377, 3.077]]}}, "structure_relaxed_by_dft": {"cubic_cell_side_angstrom": 10.211, "positions_angstrom": {"Mg": [[9.418, 7.927, 0.963], [0.158, 5.836, 8.453], [2.01, 9.336, 1.912], [5.336, 3.862, 5.222], [4.676, 1.053, 3.255], [6.918, 9.737, 6.686]], "N": [[0.556, 3.669, 1.638], [3.143, 8.067, 5.238], [2.078, 7.373, 2.719], [0.81, 9.15, 0.209], [10.061, 6.935, 5.056], [1.062, 4.675, 4.042], [3.124, 5.032, 1.216], [7.354, 3.552, 4.778], [2.748, 0.92, 6.867], [3.913, 5.337, 8.51], [6.44, 6.719, 8.898], [1.632, 5.872, 6.66], [1.764, 1.987, 4.88], [8.825, 8.576, 2.899], [8.663, 0.144, 0.946], [9.458, 4.57, 6.597], [6.735, 1.553, 2.89], [5.489, 4.359, 2.966]], "O": [[6.364, 4.803, 6.848], [9.842, 5.997, 1.472], [9.316, 4.312, 9.65], [7.142, 6.447, 3.99], [0.672, 9.657, 5.438], [4.276, 1.752, 8.804], [4.605, 2.018, 4.979], [6.023, 3.86, 9.218], [6.617, 1.286, 9.812], [3.163, 9.479, 9.067], [1.196, 8.434, 7.75], [5.205, 9.958, 7.372], [8.017, 2.796, 7.513], [3.699, 9.526, 2.947], [8.051, 3.913, 1.951], [1.438, 3.877, 8.234], [6.528, 6.453, 1.423], [7.699, 9.721, 4.851], [1.963, 6.877, 9.629], [7.708, 9.348, 8.645], [10.209, 1.642, 9.558], [4.837, 2.715, 0.938], [3.468, 3.735, 6.373], [6.394, 8.905, 0.514], [1.111, 0.918, 1.744], [9.102, 7.189, 9.103], [4.328, 7.263, 0.255], [4.73, 7.019, 3.275], [9.603, 1.603, 3.486], [3.13, 2.752, 2.719], [7.747, 7.826, 6.671], [0.068, 1.554, 6.933]], "Si": [[9.364, 4.402, 1.083], [3.21, 2.163, 5.763], [5.452, 2.404, 9.687], [5.704, 5.203, 8.336], [1.218, 0.845, 6.035], [7.806, 7.667, 8.278], [0.395, 5.338, 5.522], [5.929, 7.369, 0.216], [3.347, 6.039, 10.035], [3.89, 0.337, 8.008], [4.115, 3.802, 1.908], [1.82, 8.556, 9.221], [0.084, 0.478, 0.478], [3.465, 8.002, 3.595], [7.866, 3.94, 6.301], [7.355, 10.098, 10.096], [2.639, 4.721, 7.437], [7.055, 3.259, 3.143], [5.966, 6.068, 2.912]], "Ta": [[8.381, 7.803, 4.539], [1.463, 7.901, 5.929], [1.393, 5.615, 2.394], [1.132, 2.508, 3.013], [9.847, 2.921, 8.156], [8.264, 0.38, 3.093]]}}, "run_times": ["a learned potential's quench at 7 K/ps in LAMMPS, 4 melts to a run, 4 runs (397 to 401 atoms): 3,838 to 3,913 s each on 4 vCPUs (AMD EPYC).", "a learned potential's quench of 6 small cells in LAMMPS (81 atoms): 254 s on 4 vCPUs (AMD EPYC).", "r²SCAN relaxation, 6 runs (79 to 81 atoms): 20 to 125 s each on 16 vCPUs (AMD EPYC, Intel Xeon).", "r²SCAN single point, 6 runs (79 to 81 atoms): 9 to 13 s each on 16 vCPUs (AMD EPYC, Intel Xeon).", "HSE06 single point, 6 runs (79 to 81 atoms): 28 to 44 s each on 16 vCPUs (Intel Xeon)."]}